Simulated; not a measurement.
{"formula": "CaSO3", "space_group": "P2_1/c", "property": "effective masses", "method": {"name": "r²SCAN without spin–orbit coupling or phonons, as the bare bands' conductivity masses, averaged over each edge's carriers at 300 K", "program": "The DFT code and BoltzTraP2 26.3.1", "known_error": "We have no test on bands as narrow as its holes', whose masses depend strongly on the functional, and whose real carriers often hop as small polarons, while in our tests the electrons' masses of 12 semiconductors were 8% off HSE06's."}, "notes": ["A carrier's mass is the harmonic mean over directions.", "The distance to the next band is the least at one k-point, among the states within 0.1 eV of the edge.", "Coordinates of k are in the reciprocal axes of the conventional cell.", "The remaining notes are on the crystal's structure and ground state.", "The gap in r²SCAN is typically 20 to 30% too narrow, by our tests."], "values": {"electron_mass_mₑ": 2.5, "electron_masses_by_direction_mₑ": {"at 7° from the normal to the bc plane": 1.1, "along b": 5.5, "at 7° from c": 7.3}, "electron_density_of_states_mass_mₑ": 5.0, "effective_density_of_conduction_states_at_300_K_per_cm3": 2.8e+20, "conduction_bottom_at": "Γ", "distance_to_the_next_conduction_band_eV": 0.1, "hole_mass_mₑ": 4.8, "hole_masses_by_direction_mₑ": {"along a": 1.9, "normal to the ab plane": 19, "along b": 23}, "hole_density_of_states_mass_mₑ": 12, "effective_density_of_valence_states_at_300_K_per_cm3": 1e+21, "valence_top_at": "zone-boundary point k = (0.5, 0.5, −0.5)", "distance_to_the_next_valence_band_eV": 0.0}, "structure": {"cell": {"a": 6.21, "b": 6.678, "c": 7.977, "beta": 127.73}, "sites": [["Ca", "4e", 0.165, 0.1425, 0.3781], ["S", "4e", 0.3411, 0.665, 0.5967], ["O", "4e", 0.0991, 0.685, 0.9876], ["O", "4e", 0.2158, 0.0105, 0.9424], ["O", "4e", 0.383, 0.5957, 0.7973]], "relaxed_in": "r²SCAN", "starting_structure": "a guess, made by putting other elements into another crystal's structure, and relaxing or resizing it with learned potentials"}, "ground_state": {"method": "r²SCAN", "program": "dft", "energy_above_hull_meV_per_atom": 85, "magnetic_order": "none"}, "notes_on_the_results": {"notes": ["Two bands meet at the valence top, to within 5 meV."]}, "run_times": {"this_property": ["r²SCAN single point with band energies, 6 runs (20 atoms, 36 k-points): from 9 s (bands at 66 k-points) to 18 s (bands at 320 k-points) on 16 vCPUs (AMD EPYC), summing to 83 s.", "r²SCAN single point with band energies (20 atoms, 36 k-points, bands at 1 k-point): 9 s on 4 vCPUs (AMD EPYC).", "BoltzTraP2, band interpolation and Boltzmann transport (20 atoms, 7 bands, 636 irreducible k-points): 34 s on 4 vCPUs (AMD EPYC).", "Together these used 25 vCPU-minutes."]}}